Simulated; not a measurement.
{"formula": "Fe4P6ON12", "space_group": "I-43m", "property": "Bader charges", "method": {"name": "r²SCAN, with Bader's analysis of the density", "program": "our DFT code", "known_error": "In our tests on over 100 crystals, our DFT code's and VASP's mean charges of an element differed by 0.01 e in the median, and by about 0.3 e at most, in perchlorates, where our DFT code's match a calculation with all the electrons."}, "notes": ["A Bader charge is not an oxidation state: in a salt it's usually smaller, and in an alloy it also counts how the atoms share the space.", "Our own script averages the atoms' charges, and gives any maximum of the density on a bond between two like atoms of a non-metal or metalloid to those atoms.", "The remaining notes are on the crystal's structure and ground state.", "r²SCAN can choose the wrong magnetic order, or give one to a crystal that really has none."], "caution": "The crystal's structure or ground state is in some doubt; see the notes after the results.", "structure": {"cell": {"a": 8.055}, "sites": [["Fe", "8c", 0.1458, 0.1458, 0.1458], ["P", "12d", 0.25, 0.5, 0], ["O", "2a", 0, 0, 0], ["N", "24g", 0.1381, 0.1381, 0.4028]], "relaxed_in": "r²SCAN", "starting_structure": "a guess, made by putting other elements into another crystal's structure, and relaxing or resizing it with learned potentials"}, "values": {"mean_charges_e": {"Fe": 1.35, "P": 3.64, "O": -1.37, "N": -2.15}, "mean_basin_volumes_Å3": {"Fe": 12.5, "P": 3.3, "O": 16.3, "N": 14.6}}, "ground_state": {"method": "r²SCAN", "program": "our DFT code", "energy_above_hull_meV_per_atom": 0, "magnetic_order": "ferrimagnetic"}, "notes_on_the_results": {"notes": ["The remaining notes are on the crystal's structure and ground state.", "Its opposed Fe moments are equal, as in an antiferromagnet, and it counts as ferrimagnetic only because the cell that was calculated lacks the symmetry that relates their sites in the structure that is given.", "A distortion to a lower symmetry strains the crystal by up to 0.2% and shifts atoms by up to 0.05 Å, which is averaged out in the structure that is given.", "Without a U, the gap in r²SCAN of a compound with moments on an open d shell can be several times too narrow."]}, "run_times": {"this_property": ["Our DFT code, r²SCAN single point with Bader charges (23 atoms, 168 k-points, spin-polarised): 2.7 min on 16 vCPUs (AMD EPYC)."]}}